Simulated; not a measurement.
{"property": "how strain changes a point defect's energies", "host": "zircon-type HfSiO4", "formula": "HfSiO4", "defect": "P on a site of Si paired with a vacancy of Hf", "symbol": "P_Si–v_Hf", "method": "Plane-wave PAW DFT, in a supercell of 180 sites with one k-point away from Γ, Gaussian smearing of 0.01 eV and no symmetry, at 0 K and without vibrations, dispersion or spin–orbit coupling. Each charge starts from its own lowest site, structure and spin, which a search of many sites, rebonded shapes and random moves had found in r²SCAN and HSE06, without strain and with an older build. HSE06 relaxed the atoms to 0.005 eV/Å without strain, and to 0.01 at each strain of the series. DD-r²SCAN and r²SCAN each moved the atoms again, without strain. Each method has its own lattice and elastic constants, and its cutoff's middle is 510 eV in HSE06, 570 eV in DD-r²SCAN and 570 eV in r²SCAN. DD-r²SCAN is a dielectric-dependent global hybrid on r²SCAN, whose 26.9% of exact exchange is the inverse of r²SCAN's optical permittivity. Each relaxed cell was searched for lower electronic states. A strained one starts from the unstrained structure and magnetic order, so another form may come lower under strain. Dipoles come from the stress less the perfect supercell's, averaged over the defect's own symmetry. Charged formation energies have Kumagai and Oba's correction, with r²SCAN's static permittivity and its slope in the strain. Their dipoles take the band edge's own slope, in place of the program's estimated offset.", "known_error": "Against measurements, and as a share of their mean size, HSE06 missed the volumes of 12 dopants in Si, Ge, GaAs and diamond by 20% on average, the pressure shifts of 16 levels in Si, Ge, GaAs and InP by 19%, and the traceless dipoles of 6 defects in Si and diamond by 26%, with every clear sign right. Most of those levels' shifts are largely the band's own. No other host was checked, and so no oxide or nitride.", "definitions": "Strain and stress are positive in tension. The conventional cell's a lies along x and its b in the plane of x and y, and tensors are listed as xx, yy, zz, yz, xz and xy. The elastic dipole is minus the formation energy's slope in the strain, with the atoms' chemical potentials fixed. The relaxation volume is that energy's slope in the pressure, where 1 Å³ is 6.24 meV/GPa. It's the crystal's change of volume at a fixed number of sites. An atom's listed neighbours are only its nearest, and may leave out bonds that are over about a tenth longer. So these volumes and the series leave out the new site that a vacancy's atom may take elsewhere, which its formation volume and enthalpy would include. A charged defect's values depend on where its electrons go, and have the Fermi level tied to the valence band's top unless they name the conduction band. Where a strain splits either edge, dipoles and slopes take its mean, while the series takes the highest valence state and the lowest conduction one. Under biaxial strain the crystal is a film on the named plane with a free face, and under uniaxial stress a bar along the named direction with free sides, both by linear elasticity. Slopes are for the printed orientation under each equivalent plane or direction. The series takes at each sign the one that lowers the energy most, as if the defect could turn. Each charge is oriented and turned by itself, so the difference of two charges' printed slopes needn't be a level's. The values hold only for the printed form and its copies under the host's symmetry. Any form on an unlike site or along an unlike bond wasn't strained, though it can lie close in energy and have slopes of the other sign.", "notes": ["By the search it can also take the charge -5, +1 and +2, at which it wasn't strained."], "host_crystal": {"space_group": "I4_1/amd", "a_b_c_Å": {"HSE06": [6.591, 6.591, 5.958], "DD-r²SCAN": [6.552, 6.552, 5.937], "r²SCAN": [6.581, 6.581, 5.971]}, "volume_per_atom_Å3": {"HSE06": 10.78, "DD-r²SCAN": 10.62, "r²SCAN": 10.78}, "bulk_modulus_GPa": {"HSE06": 231, "DD-r²SCAN": 248, "r²SCAN": 235}, "elastic_constants_in_HSE06_GPa": {"C11": 438, "C12": 66, "C13": 155, "C33": 507, "C44": 116, "C66": 53}, "band_gap_eV": {"HSE06": 7.24, "DD-r²SCAN": 8.67, "r²SCAN": 5.99}, "gap_under_pressure_meV_per_GPa": {"HSE06": 24.6, "DD-r²SCAN": 24.3, "r²SCAN": 24.8}, "dipole_to_add_per_unit_charge_for_the_conduction_band_in_HSE06_eV": [5.8, 5.8, 5.3, 0.0, 0.0, 0.0]}, "states": [{"charge": -1, "net_spin_μB": 0, "structure_in_HSE06": {"point_group_within_0.1_Å": "1", "in_words": "One P has 4 O at 1.50 to 1.55 Å, and lies on a site of Si, which in the perfect crystal has 4 neighbours at a mean 1.62 Å. A site of Hf, which in the perfect crystal has 8 neighbours at a mean 2.19 Å, is empty, with 1 O at 1.88 Å, 4 O at 2.23 to 2.26 Å, 2 O at 2.44 to 2.46 Å and 1 O at 2.63 Å from its middle. The host's other largest moves are O by 0.91 Å, O by 0.62 Å, O by 0.45 Å and O by 0.38 Å.", "nearest_atoms_Å": ["P -1.66 0.00 0.74", "O -0.53 0.03 -0.24", "O -2.90 -0.02 -0.16", "O -1.68 1.18 1.76", "O -1.64 -1.17 1.77", "O 3.19 0.40 0.27", "O 1.63 2.21 -1.07", "O 1.67 -2.22 -1.11", "O 2.26 1.05 1.17", "O 3.01 0.01 -2.77", "O 0.35 0.00 -2.83", "O 1.61 -1.46 1.44", "O 5.72 0.01 -0.38"]}, "Bader_charges_and_volumes_in_HSE06": "P +3.88 e and 2.7 Å³; the perfect host's Hf +2.85 e and 9.4 Å³; the perfect host's O -1.54 e and 13.1 Å³; the perfect host's Si +3.30 e and 2.8 Å³", "elastic_dipole_eV": {"HSE06": [0.3, 12.4, 7.6, -0.6, -0.1, 2.3], "DD-r²SCAN": [-1.8, 10.7, 6.3, -0.5, 0.4, 2.5], "r²SCAN": [-1.4, 10.3, 5.9, -0.6, 0.2, 2.4]}, "relaxation_volume_Å3": {"HSE06": 4.6, "DD-r²SCAN": 3.2, "r²SCAN": 3.3}, "relaxation_volume_with_the_Fermi_level_at_the_conduction_band_Å3": {"HSE06": 0.6, "DD-r²SCAN": -0.7, "r²SCAN": -0.7}, "slopes_of_the_formation_energy": {"meV_per_%_of_biaxial_strain": {"(0 0 1)": {"HSE06": -80, "DD-r²SCAN": -51, "r²SCAN": -52}}, "meV_per_%_of_strain_under_uniaxial_stress": {"[1 0 0]": {"HSE06": 25, "DD-r²SCAN": 42, "r²SCAN": 37}, "[0 1 0]": {"HSE06": -101, "DD-r²SCAN": -90, "r²SCAN": -87}}}}, {"charge": -3, "net_spin_μB": 0, "structure_in_HSE06": {"point_group_within_0.1_Å": "mm2", "in_words": "One P has 4 O at 1.49 to 1.57 Å, and lies on a site of Si, which in the perfect crystal has 4 neighbours at a mean 1.62 Å. A site of Hf, which in the perfect crystal has 8 neighbours at a mean 2.19 Å, is empty, with 4 O at 2.21 to 2.23 Å and 4 O at 2.52 to 2.53 Å from its middle.", "nearest_atoms_Å": ["P 0.00 0.00 1.50", "O -1.25 0.00 0.69", "O 1.25 0.00 0.69", "O 0.00 -1.17 2.54", "O 0.00 1.17 2.54", "O -2.19 -0.01 -1.83", "O 2.19 0.01 -1.83", "O 0.00 -2.20 -1.11", "O 0.00 2.20 -1.11", "O 0.00 -1.34 -3.64", "O 0.00 1.34 -3.64"]}, "Bader_charges_and_volumes_in_HSE06": "P +3.90 e and 2.7 Å³", "elastic_dipole_eV": {"HSE06": [10.0, 14.5, 14.4, 0.0, 0.0, 0.0], "DD-r²SCAN": [9.1, 13.7, 13.9, 0.0, 0.0, 0.0], "r²SCAN": [8.9, 13.2, 13.3, 0.0, 0.0, 0.0]}, "relaxation_volume_Å3": {"HSE06": 8.8, "DD-r²SCAN": 7.7, "r²SCAN": 7.9}, "relaxation_volume_with_the_Fermi_level_at_the_conduction_band_Å3": {"HSE06": -3.0, "DD-r²SCAN": -3.9, "r²SCAN": -4.0}, "slopes_of_the_formation_energy": {"meV_per_%_of_biaxial_strain": {"(0 0 1)": {"HSE06": -157, "DD-r²SCAN": -144, "r²SCAN": -139}}, "meV_per_%_of_strain_under_uniaxial_stress": {"[1 0 0]": {"HSE06": -51, "DD-r²SCAN": -44, "r²SCAN": -43}, "[0 1 0]": {"HSE06": -98, "DD-r²SCAN": -92, "r²SCAN": -89}}}}], "levels": [{"transition": "(-1/-3)", "notes": ["These charges' lowest forms are different centres, on unlike sites, along unlike axes or with their parts exchanged. So this level and its shifts hold only if the defect can move from one to the other."], "above_the_valence_band_eV": {"HSE06": 1.89, "DD-r²SCAN": 2.54, "r²SCAN": 0.97}, "growth_of_its_distance_from_the_valence_band_meV_per_GPa": {"HSE06": 13, "DD-r²SCAN": 14, "r²SCAN": 14}, "growth_of_its_distance_from_the_conduction_band_meV_per_GPa": {"HSE06": 11, "DD-r²SCAN": 10, "r²SCAN": 10}}], "agreement_of_the_methods": "Each of the defect's volumes and slopes has 3 methods. Of the 12 that aren't close to zero, they differ on the sign of 1 (the volume of the charge -1 at the conduction band), and their range is a median 15% of the largest size. They agree on the order of the charges' volumes.", "series_in_HSE06": {"hydrostatic_pressure": {"volume_change_%": [-1.5, 0.0, 1.5], "pressure_GPa": [3.61, 0.0, -3.33], "band_gap_eV": [7.323, 7.238, 7.152], "charge_-1": {"change_in_formation_energy_meV": [66, 0, -125], "mean_distance_from_P_to_its_4_nearest_O_Å": [1.531, 1.534, 1.536], "mean_distance_from_an_empty_site_of_Hf_to_its_neighbours_Å": [2.276, 2.3, 2.325]}, "charge_-3": {"change_in_formation_energy_meV": [164, 0, -211], "mean_distance_from_P_to_its_4_nearest_O_Å": [1.527, 1.532, 1.536], "mean_distance_from_an_empty_site_of_Hf_to_its_neighbours_Å": [2.349, 2.373, 2.399]}, "(-1/-3)_between_different_centres_above_the_valence_band_eV": [1.943, 1.894, 1.851]}, "biaxial_strain_on_(0 0 1)": {"strain_%": [-2.0, -1.0, 0.0, 1.0, 2.0], "stress_GPa": [-9.11, -4.33, 0.0, 3.88, 7.31], "volume_change_per_unit_strain": 1.39, "band_gap_eV": [7.374, 7.32, 7.238, 7.15, 7.062], "rise_of_the_valence_top_beyond_its_mean_slope_meV": [-2, 1, 0, 5, 11], "charge_-1": {"change_in_formation_energy_meV": [-32, 28, 0, -124, -336], "mean_distance_from_P_to_its_4_nearest_O_Å": [1.531, 1.532, 1.534, 1.535, 1.536], "mean_distance_from_an_empty_site_of_Hf_to_its_neighbours_Å": [2.268, 2.284, 2.3, 2.316, 2.33]}, "charge_-3": {"change_in_formation_energy_meV": [154, 110, 0, -194, -447], "mean_distance_from_P_to_its_4_nearest_O_Å": [1.522, 1.527, 1.532, 1.536, 1.54], "mean_distance_from_an_empty_site_of_Hf_to_its_neighbours_Å": [2.336, 2.355, 2.373, 2.392, 2.409]}, "(-1/-3)_between_different_centres_above_the_valence_band_eV": [1.987, 1.935, 1.894, 1.859, 1.839]}, "uniaxial_stress_along_[1 0 0]_unless_another_is_named": {"strain_%": [-1.0, 0.0, 1.0], "stress_GPa": [-4.05, 0.0, 3.74], "volume_change_per_unit_strain": 0.66, "band_gap_eV": [7.277, 7.238, 7.197], "charge_-1": {"direction": ["[1 0 0]", null, "[0 1 0]"], "change_in_formation_energy_meV": [-48, 0, -123], "mean_distance_from_P_to_its_4_nearest_O_Å": [1.534, 1.534, 1.535], "mean_distance_from_an_empty_site_of_Hf_to_its_neighbours_Å": [2.295, 2.3, 2.31]}, "charge_-3": {"direction": ["[1 0 0]", null, "[0 1 0]"], "change_in_formation_energy_meV": [29, 0, -117], "mean_distance_from_P_to_its_4_nearest_O_Å": [1.529, 1.532, 1.533], "mean_distance_from_an_empty_site_of_Hf_to_its_neighbours_Å": [2.365, 2.373, 2.382]}, "(-1/-3)_between_different_centres_above_the_valence_band_eV": [1.933, 1.894, 1.897]}}, "run_times": ["HSE06 relaxation and search for lower states of the perfect supercell, in the DFT code (180 atoms): 38 s on one H200.", "HSE06 relaxation and search for lower states, in the DFT code, 2 runs (179 atoms): 44 to 45 s each on one H100.", "HSE06 relaxations and searches for lower states under strain of the perfect supercell, in the DFT code, 4 runs (180 atoms): 69 to 143 s each on one H200.", "HSE06 relaxations and searches for lower states under strain, in the DFT code, 2 runs (179 atoms): 278 to 293 s each on one H100.", "DD-r²SCAN relaxation and search for lower states of the perfect supercell, in the DFT code (180 atoms): 55 s on one H200.", "DD-r²SCAN relaxation and search for lower states, in the DFT code, 2 runs (179 atoms): 64 to 69 s each on one H100.", "r²SCAN relaxation and search for lower states of the perfect supercell, in the DFT code (180 atoms): 201 s on 16 vCPUs (AMD EPYC).", "r²SCAN relaxation and search for lower states, in the DFT code, 2 runs (179 atoms): 338 to 747 s each on 16 vCPUs (AMD EPYC 9755)."]}